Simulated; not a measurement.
{"series": "Adsorption of GaMe3 on the H-ended close-packed faces of group IV", "what_changes": "the crystal", "about": "These values are gathered from the members' own records, and the series may have further members that aren't given here. A pair of members is compared in the methods that have both. The methods disagree on it if two put it in opposite orders, each by more than any stated margin, and it's otherwise too close to tell if one is within that margin. Signs are counted likewise. A percentage is null where the mean size is within the margin. Agreement between methods doesn't show that they're right.", "quantities": [{"quantity": "adsorption energy, in eV", "methods_and_checks": ["Plane-wave PAW DFT, with one adsorbate in a periodic slab's cell. A learned potential proposed the poses, r²SCAN+rVV10 relaxed the best, and the other functionals took its lowest structure, which they relaxed again on metals and left as it was elsewhere, so another form may be lower in them. Each value is for the lowest structure found in which the adsorbate stays whole, counted from the clean slab and the free adsorbate, and is negative for binding. A member that reacted in every start, or in effect in its lowest structure, is missing. Reactions weren't searched for and no barrier was calculated, so a member with no remark on a lower product may be only metastable too. Members can also differ in their cell, as each one's coverage shows, and unlike surfaces in their slab's thickness and in how fully they're ended."], "members": [{"member": "diamond(111), with one H on each top C atom", "note": "1.1 per nm²; no bond to the surface; its class is unchecked against measurements", "r²SCAN+rVV10": -0.46, "rev-vdW-DF2": -0.38, "RPBE-D3": -0.43, "HSE06-D3": -0.49, "ωB97M-V": -0.52}, {"member": "4H-SiC(000-1), with one H on each top C atom", "note": "1.0 per nm²; no bond to the surface; its class is unchecked against measurements", "r²SCAN+rVV10": -0.45, "rev-vdW-DF2": -0.41, "RPBE-D3": -0.52, "HSE06-D3": -0.59, "ωB97M-V": -0.53}, {"member": "4H-SiC(0001), with one H on each top Si atom", "note": "1.0 per nm²; no bond to the surface; its class is unchecked against measurements", "r²SCAN+rVV10": -0.35, "rev-vdW-DF2": -0.33, "RPBE-D3": -0.37, "HSE06-D3": -0.5, "ωB97M-V": -0.43}, {"member": "Si(111), with one H on each top Si atom", "note": "0.9 per nm²; Ga partly bonded to the surface's H at 2.17 Å; its class is unchecked against measurements", "r²SCAN+rVV10": -0.37, "rev-vdW-DF2": -0.38, "RPBE-D3": -0.36, "HSE06-D3": -0.5, "ωB97M-V": -0.4}, {"member": "Ge(111), with one H on each top Ge atom", "note": "0.8 per nm²; Ga partly bonded to the surface's H at 2.08 Å; its class is unchecked against measurements", "r²SCAN+rVV10": -0.41, "rev-vdW-DF2": -0.38, "RPBE-D3": -0.39, "HSE06-D3": -0.54, "ωB97M-V": -0.41}], "agreement": {"margin": 0.05, "all methods": {"on_each_member's_sign": {"agree": 5, "disagree": 0}, "on_each_pair's_order": {"agree": 1, "disagree": 0, "too_close_to_tell": 9}}, "rev-vdW-DF2 against r²SCAN+rVV10": {"on_each_member's_sign": {"agree": 5, "disagree": 0}, "on_each_pair's_order": {"agree": 1, "disagree": 0, "too_close_to_tell": 9}, "mean_difference": 0.032, "mean_absolute_difference_as_percent_of_the_mean_size": 8.8, "mean_absolute_difference_in_changes_between_members_as_percent_of_their_mean_size": 66.7}, "RPBE-D3 against r²SCAN+rVV10": {"on_each_member's_sign": {"agree": 5, "disagree": 0}, "on_each_pair's_order": {"agree": 4, "disagree": 0, "too_close_to_tell": 6}, "mean_difference": -0.006, "mean_absolute_difference_as_percent_of_the_mean_size": 7.4, "mean_absolute_difference_in_changes_between_members_as_percent_of_their_mean_size": 80.0}, "HSE06-D3 against r²SCAN+rVV10": {"on_each_member's_sign": {"agree": 5, "disagree": 0}, "on_each_pair's_order": {"agree": 2, "disagree": 0, "too_close_to_tell": 8}, "mean_difference": -0.116, "mean_absolute_difference_as_percent_of_the_mean_size": 28.4, "mean_absolute_difference_in_changes_between_members_as_percent_of_their_mean_size": 83.3}, "ωB97M-V against r²SCAN+rVV10": {"on_each_member's_sign": {"agree": 5, "disagree": 0}, "on_each_pair's_order": {"agree": 4, "disagree": 0, "too_close_to_tell": 6}, "mean_difference": -0.05, "mean_absolute_difference_as_percent_of_the_mean_size": 12.3, "mean_absolute_difference_in_changes_between_members_as_percent_of_their_mean_size": 70.0}}}]}